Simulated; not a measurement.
{"series": "Thermal ALD from NiCp(NO) and AlI3 and then H2", "what_changes": "the film or its face", "about": "These values are gathered from the members' own records, and the series may have further members that aren't given here. A pair of members is compared in the methods that have both. The methods disagree on it if two put it in opposite orders, each by more than any stated margin, and it's otherwise too close to tell if one is within that margin. Signs are counted likewise. A percentage is null where the mean size is within the margin. Agreement between methods doesn't show that they're right.", "quantities": [{"quantity": "the lowest temperature at which the precursor by itself goes on depositing its metal, or a carbide, nitride, oxide or phosphide of it, in K", "methods_and_checks": ["Our own mean-field simulations of thermal ALD on one face of the film, every 25 °C from 50 to 650 °C, with rate constants from plane-wave DFT: rev-vdW-DF2's structures and vibrations, and each functional's single points. Doses are 10 Pa of the precursor for 2 s and 100 Pa of each co-reactant for 10 s. optB88-vdW is close kin to rev-vdW-DF2, and RPBE has no dispersion, which can give a molecule a false barrier to landing. The model has only the film's own surface and buries free carbon only where a quantity says so, so it can miss the decomposition that ends a real window. It assumes that by-products never return, so that an uphill cycle can run, that a dose of Si or B limits itself, and that just one layer of a compound film can react in a cycle, and mixes freely. It also assumes that H and a co-reactant's own species don't crowd the precursor's, though in DFT's layers they do. Many windows rest on that, so a note gives rev-vdW-DF2's value with shared crowding where it differs. Each cycle has its own list of steps, whose choice can change a carbon-bearing precursor's growth hundreds of times, and decide whether there is any. A full layer can jam, since a step's products need their whole size in it, which can give a false lack of growth. Growth can be very sensitive to those sizes: making one residue 7% smaller cut one cycle's a hundredfold, and giving fragments that differ only in H their own sizes, in place of one, moved some onsets by over 200 K, in several functionals alike. Growth counts as the film's where it's near its composition, the precursor doesn't go on depositing with its residues, and no one foreign solid stays favoured, with over one atom a nm² of its foreign elements on the face, through all the doses (in unlimited growth, the precursor's) of the last cycle, or of most of the last ones where they swing. One usually is after some dose, so a real film may be impure. Growth doesn't count as self-limited where a longer dose of the precursor, or of a co-reactant with Al or Zn, was found to raise the deposit steeply, to several layers. All four functionals put every checked deposition from a halide, a carbonyl or RuO4 too far uphill, by about half of its enthalpy's mean size, so a lack of growth, or etching, may be false even where they agree. This model missed our pass mark against published processes (70% of each outcome right, and temperatures within 50 K, better than guessing their median and 75% in order). So did an earlier version, whose cases guided its changes. It ran at its own doses, on flat faces, and is fitted to no case, but wasn't built blind to any. Growth counted, self-limited or not, at any temperature that the paper tried, unless one foreign solid stayed favoured. The figures are rev-vdW-DF2's. Its new cases are too few for a pass. Of 6 processes that grew the metal, it grew it in 3, but all of those are just old cases with one more dose. In 6 that grew an oxide or a nitride, it grew no metal, but nothing else either. For 7 precursors, its temperatures of decomposition were a mean 219 K from the published ones (42% of the absolute temperature; +162 K with its sign), or 120 K (23%; +40 K) if their carbon can become graphite, against 85 K for guessing their median. Many of the published ones are only upper bounds, and one is disputed. On the old cases, which are no test of the changes, it grew the metal in 19 of the 24 that did (RPBE in 4, and rev-vdW-DF2 in 2 if every adsorbate crowds every other), and wrongly in 3 of the 11 that didn't. It was off by 78 K (16%; +58 K) in 18 lowest reported temperatures of growth, against 47 K for guessing, and by 267 K (50%; +255 K) in 8 of decomposition, or 126 K (24%; +37 K) with graphite, against 86 K. Temperatures outside 50 to 650 °C count as those ends, and without graphite 9 of the 15 precursors didn't decompose below 650 °C. Most of the processes that grew the metal burn the ligands of Ru, Rh or Ir, and none confirms the model's growth from a chloride, or of a silicide or an aluminide. The model also missed our pass mark on published processes for Co, Cu, Ni, Pt, W and four nitrides, with no silicide or aluminide among them. They were listed beforehand, but the model was then changed after runs on closely related cycles, and a few weren't calculated. In rev-vdW-DF2 it grew the metal in 13 of 15 that did (7 if every adsorbate crowds every other, and 4 in RPBE), though two of those were only a Cu precursor's own decomposition. The count stayed at 13 until more of nitrogen's steps were added, which made it 14, but that came after these results had been seen, so the gain is no test. It grew the metal in just 2 of 12 more that had been set aside as poorer tests. It grew a conducting nitride in 2 of 10 that did, and only from 450 °C. Of 28 that gave an oxide, another nitride or nothing, it wrongly grew the conductor in 11 (4 with that crowding), and nothing in 14. With O₂ or O₃ as the only co-reactant, all 12 processes of Co, Cu, Ni and W really gave oxides, but it gave the metal in 7. It was off by a mean 122 K (23% of the absolute temperature; +89 K with its sign) in 11 lowest reported temperatures of growth, most of all on the nitrides, against 79 K for guessing their median. In 11 temperatures of decomposition, many only bounds and none on Cu or Ni, it was off by 264 K (51%; +264 K), or 135 K (26%; +84 K) with graphite, against 66 K. Those figures count as 650 °C the 2 that didn't grow below that, and the 7 that didn't decompose (1 with graphite)."], "members": [{"member": "NiAl(100)", "note": "No temperature can be given in r²SCAN+rVV10 and optB88-vdW. With shared crowding, none. Any metal from the precursor by itself grows at this compound face's rates, though it would soon cover the face, so such growth may be false. As the precursor lands, a ligand already lets go of much of its hold on the metal, so its binding includes that, and its first barriers aren't those of the whole molecule. Whether a search finds such a form is partly chance, and can make similar precursors' binding differ by over 2 eV. The precursor's carbon has no sink in the model's main runs, so any that stays shuts the face, and limits the growth by assumption. A lack of deposition by the precursor alone, or a window's upper end, is therefore no sign that it's stable. In the other limit, if its carbon can also become graphite with no barrier, which may be too easy, the precursor alone still stops up to 650 °C in rev-vdW-DF2. Other residues, or fragments that don't reach bare C, can still shut the face, so that is no sign of stability either. Near or below the simulated amounts of O*, DFT's layers rebuild the face or react, so their saturation is unsure, and a real face may go on reacting.", "rev-vdW-DF2": 898.0, "RPBE": 923.0}, {"member": "NiAl(110)", "note": "No temperature can be given in rev-vdW-DF2, r²SCAN+rVV10, optB88-vdW and RPBE. The precursor's carbon has no sink in the model's main runs, so any that stays shuts the face, and limits the growth by assumption. A lack of deposition by the precursor alone, or a window's upper end, is therefore no sign that it's stable. In the other limit, if its carbon can also become graphite with no barrier, which may be too easy, the precursor alone still stops up to 650 °C in rev-vdW-DF2. Other residues, or fragments that don't reach bare C, can still shut the face, so that is no sign of stability either. Near or below the simulated amounts of O*, DFT's layers rebuild the face or react, so their saturation is unsure, and a real face may go on reacting."}, {"member": "Ni₂Al₃(10-11)", "note": "No temperature can be given in rev-vdW-DF2, r²SCAN+rVV10 and optB88-vdW. Any metal from the precursor by itself grows at this compound face's rates, though it would soon cover the face, so such growth may be false. The precursor's carbon has no sink in the model's main runs, so any that stays shuts the face, and limits the growth by assumption. A lack of deposition by the precursor alone, or a window's upper end, is therefore no sign that it's stable. In the other limit, if its carbon can also become graphite with no barrier, which may be too easy, the precursor alone still stops up to 650 °C in rev-vdW-DF2. Other residues, or fragments that don't reach bare C, can still shut the face, so that is no sign of stability either. Near or below the simulated amounts of O*, DFT's layers rebuild the face or react, so their saturation is unsure, and a real face may go on reacting.", "RPBE": 923.0}]}, {"quantity": "the lowest temperature at which one dose of the precursor by itself leaves a C atom a nm² in broken ligands, in K", "methods_and_checks": ["Our own mean-field simulations of thermal ALD on one face of the film, every 25 °C from 50 to 650 °C, with rate constants from plane-wave DFT: rev-vdW-DF2's structures and vibrations, and each functional's single points. Doses are 10 Pa of the precursor for 2 s and 100 Pa of each co-reactant for 10 s. optB88-vdW is close kin to rev-vdW-DF2, and RPBE has no dispersion, which can give a molecule a false barrier to landing. The model has only the film's own surface and buries free carbon only where a quantity says so, so it can miss the decomposition that ends a real window. It assumes that by-products never return, so that an uphill cycle can run, that a dose of Si or B limits itself, and that just one layer of a compound film can react in a cycle, and mixes freely. It also assumes that H and a co-reactant's own species don't crowd the precursor's, though in DFT's layers they do. Many windows rest on that, so a note gives rev-vdW-DF2's value with shared crowding where it differs. Each cycle has its own list of steps, whose choice can change a carbon-bearing precursor's growth hundreds of times, and decide whether there is any. A full layer can jam, since a step's products need their whole size in it, which can give a false lack of growth. Growth can be very sensitive to those sizes: making one residue 7% smaller cut one cycle's a hundredfold, and giving fragments that differ only in H their own sizes, in place of one, moved some onsets by over 200 K, in several functionals alike. Growth counts as the film's where it's near its composition, the precursor doesn't go on depositing with its residues, and no one foreign solid stays favoured, with over one atom a nm² of its foreign elements on the face, through all the doses (in unlimited growth, the precursor's) of the last cycle, or of most of the last ones where they swing. One usually is after some dose, so a real film may be impure. Growth doesn't count as self-limited where a longer dose of the precursor, or of a co-reactant with Al or Zn, was found to raise the deposit steeply, to several layers. All four functionals put every checked deposition from a halide, a carbonyl or RuO4 too far uphill, by about half of its enthalpy's mean size, so a lack of growth, or etching, may be false even where they agree. This model missed our pass mark against published processes (70% of each outcome right, and temperatures within 50 K, better than guessing their median and 75% in order). So did an earlier version, whose cases guided its changes. It ran at its own doses, on flat faces, and is fitted to no case, but wasn't built blind to any. Growth counted, self-limited or not, at any temperature that the paper tried, unless one foreign solid stayed favoured. The figures are rev-vdW-DF2's. Its new cases are too few for a pass. Of 6 processes that grew the metal, it grew it in 3, but all of those are just old cases with one more dose. In 6 that grew an oxide or a nitride, it grew no metal, but nothing else either. For 7 precursors, its temperatures of decomposition were a mean 219 K from the published ones (42% of the absolute temperature; +162 K with its sign), or 120 K (23%; +40 K) if their carbon can become graphite, against 85 K for guessing their median. Many of the published ones are only upper bounds, and one is disputed. On the old cases, which are no test of the changes, it grew the metal in 19 of the 24 that did (RPBE in 4, and rev-vdW-DF2 in 2 if every adsorbate crowds every other), and wrongly in 3 of the 11 that didn't. It was off by 78 K (16%; +58 K) in 18 lowest reported temperatures of growth, against 47 K for guessing, and by 267 K (50%; +255 K) in 8 of decomposition, or 126 K (24%; +37 K) with graphite, against 86 K. Temperatures outside 50 to 650 °C count as those ends, and without graphite 9 of the 15 precursors didn't decompose below 650 °C. Most of the processes that grew the metal burn the ligands of Ru, Rh or Ir, and none confirms the model's growth from a chloride, or of a silicide or an aluminide. The model also missed our pass mark on published processes for Co, Cu, Ni, Pt, W and four nitrides, with no silicide or aluminide among them. They were listed beforehand, but the model was then changed after runs on closely related cycles, and a few weren't calculated. In rev-vdW-DF2 it grew the metal in 13 of 15 that did (7 if every adsorbate crowds every other, and 4 in RPBE), though two of those were only a Cu precursor's own decomposition. The count stayed at 13 until more of nitrogen's steps were added, which made it 14, but that came after these results had been seen, so the gain is no test. It grew the metal in just 2 of 12 more that had been set aside as poorer tests. It grew a conducting nitride in 2 of 10 that did, and only from 450 °C. Of 28 that gave an oxide, another nitride or nothing, it wrongly grew the conductor in 11 (4 with that crowding), and nothing in 14. With O₂ or O₃ as the only co-reactant, all 12 processes of Co, Cu, Ni and W really gave oxides, but it gave the metal in 7. It was off by a mean 122 K (23% of the absolute temperature; +89 K with its sign) in 11 lowest reported temperatures of growth, most of all on the nitrides, against 79 K for guessing their median. In 11 temperatures of decomposition, many only bounds and none on Cu or Ni, it was off by 264 K (51%; +264 K), or 135 K (26%; +84 K) with graphite, against 66 K. Those figures count as 650 °C the 2 that didn't grow below that, and the 7 that didn't decompose (1 with graphite)."], "members": [{"member": "NiAl(100)", "note": "With shared crowding, 448 K. Any metal from the precursor by itself grows at this compound face's rates, though it would soon cover the face, so such growth may be false. As the precursor lands, a ligand already lets go of much of its hold on the metal, so its binding includes that, and its first barriers aren't those of the whole molecule. Whether a search finds such a form is partly chance, and can make similar precursors' binding differ by over 2 eV. The precursor's carbon has no sink in the model's main runs, so any that stays shuts the face, and limits the growth by assumption. A lack of deposition by the precursor alone, or a window's upper end, is therefore no sign that it's stable. In the other limit, if its carbon can also become graphite with no barrier, which may be too easy, the precursor alone still stops up to 650 °C in rev-vdW-DF2. Other residues, or fragments that don't reach bare C, can still shut the face, so that is no sign of stability either. Near or below the simulated amounts of O*, DFT's layers rebuild the face or react, so their saturation is unsure, and a real face may go on reacting.", "rev-vdW-DF2": 698.0, "r²SCAN+rVV10": 498.0, "optB88-vdW": 848.0, "RPBE": 798.0}, {"member": "NiAl(110)", "note": "The precursor's carbon has no sink in the model's main runs, so any that stays shuts the face, and limits the growth by assumption. A lack of deposition by the precursor alone, or a window's upper end, is therefore no sign that it's stable. In the other limit, if its carbon can also become graphite with no barrier, which may be too easy, the precursor alone still stops up to 650 °C in rev-vdW-DF2. Other residues, or fragments that don't reach bare C, can still shut the face, so that is no sign of stability either. Near or below the simulated amounts of O*, DFT's layers rebuild the face or react, so their saturation is unsure, and a real face may go on reacting.", "rev-vdW-DF2": 598.0, "r²SCAN+rVV10": 623.0, "optB88-vdW": 598.0, "RPBE": 698.0}, {"member": "Ni₂Al₃(10-11)", "note": "Any metal from the precursor by itself grows at this compound face's rates, though it would soon cover the face, so such growth may be false. The precursor's carbon has no sink in the model's main runs, so any that stays shuts the face, and limits the growth by assumption. A lack of deposition by the precursor alone, or a window's upper end, is therefore no sign that it's stable. In the other limit, if its carbon can also become graphite with no barrier, which may be too easy, the precursor alone still stops up to 650 °C in rev-vdW-DF2. Other residues, or fragments that don't reach bare C, can still shut the face, so that is no sign of stability either. Near or below the simulated amounts of O*, DFT's layers rebuild the face or react, so their saturation is unsure, and a real face may go on reacting.", "rev-vdW-DF2": 498.0, "r²SCAN+rVV10": 548.0, "optB88-vdW": 523.0, "RPBE": 548.0}], "agreement": {"margin": 25.0, "all methods but RPBE": {"on_each_member's_sign": {"agree": 3, "disagree": 0}, "on_each_pair's_order": {"agree": 1, "disagree": 2}}, "all methods": {"on_each_member's_sign": {"agree": 3, "disagree": 0}, "on_each_pair's_order": {"agree": 1, "disagree": 2}}, "r²SCAN+rVV10 against rev-vdW-DF2": {"on_each_member's_sign": {"agree": 3, "disagree": 0}, "on_each_pair's_order": {"agree": 1, "disagree": 2}, "mean_difference": -41.7, "mean_absolute_difference_as_percent_of_the_mean_size": 15.3, "mean_absolute_difference_in_changes_between_members_as_percent_of_their_mean_size": 125.0}, "optB88-vdW against rev-vdW-DF2": {"on_each_member's_sign": {"agree": 3, "disagree": 0}, "on_each_pair's_order": {"agree": 3, "disagree": 0}, "mean_difference": 58.3, "mean_absolute_difference_as_percent_of_the_mean_size": 9.8, "mean_absolute_difference_in_changes_between_members_as_percent_of_their_mean_size": 75.0}, "RPBE against rev-vdW-DF2": {"on_each_member's_sign": {"agree": 3, "disagree": 0}, "on_each_pair's_order": {"agree": 3, "disagree": 0}, "mean_difference": 83.3, "mean_absolute_difference_as_percent_of_the_mean_size": 13.9, "mean_absolute_difference_in_changes_between_members_as_percent_of_their_mean_size": 25.0}}}, {"quantity": "the width of the film's window of self-limited growth up to 400 °C, in K (25 for each temperature in it)", "methods_and_checks": ["Our own mean-field simulations of thermal ALD on one face of the film, every 25 °C from 50 to 650 °C, with rate constants from plane-wave DFT: rev-vdW-DF2's structures and vibrations, and each functional's single points. Doses are 10 Pa of the precursor for 2 s and 100 Pa of each co-reactant for 10 s. optB88-vdW is close kin to rev-vdW-DF2, and RPBE has no dispersion, which can give a molecule a false barrier to landing. The model has only the film's own surface and buries free carbon only where a quantity says so, so it can miss the decomposition that ends a real window. It assumes that by-products never return, so that an uphill cycle can run, that a dose of Si or B limits itself, and that just one layer of a compound film can react in a cycle, and mixes freely. It also assumes that H and a co-reactant's own species don't crowd the precursor's, though in DFT's layers they do. Many windows rest on that, so a note gives rev-vdW-DF2's value with shared crowding where it differs. Each cycle has its own list of steps, whose choice can change a carbon-bearing precursor's growth hundreds of times, and decide whether there is any. A full layer can jam, since a step's products need their whole size in it, which can give a false lack of growth. Growth can be very sensitive to those sizes: making one residue 7% smaller cut one cycle's a hundredfold, and giving fragments that differ only in H their own sizes, in place of one, moved some onsets by over 200 K, in several functionals alike. Growth counts as the film's where it's near its composition, the precursor doesn't go on depositing with its residues, and no one foreign solid stays favoured, with over one atom a nm² of its foreign elements on the face, through all the doses (in unlimited growth, the precursor's) of the last cycle, or of most of the last ones where they swing. One usually is after some dose, so a real film may be impure. Growth doesn't count as self-limited where a longer dose of the precursor, or of a co-reactant with Al or Zn, was found to raise the deposit steeply, to several layers. All four functionals put every checked deposition from a halide, a carbonyl or RuO4 too far uphill, by about half of its enthalpy's mean size, so a lack of growth, or etching, may be false even where they agree. This model missed our pass mark against published processes (70% of each outcome right, and temperatures within 50 K, better than guessing their median and 75% in order). So did an earlier version, whose cases guided its changes. It ran at its own doses, on flat faces, and is fitted to no case, but wasn't built blind to any. Growth counted, self-limited or not, at any temperature that the paper tried, unless one foreign solid stayed favoured. The figures are rev-vdW-DF2's. Its new cases are too few for a pass. Of 6 processes that grew the metal, it grew it in 3, but all of those are just old cases with one more dose. In 6 that grew an oxide or a nitride, it grew no metal, but nothing else either. For 7 precursors, its temperatures of decomposition were a mean 219 K from the published ones (42% of the absolute temperature; +162 K with its sign), or 120 K (23%; +40 K) if their carbon can become graphite, against 85 K for guessing their median. Many of the published ones are only upper bounds, and one is disputed. On the old cases, which are no test of the changes, it grew the metal in 19 of the 24 that did (RPBE in 4, and rev-vdW-DF2 in 2 if every adsorbate crowds every other), and wrongly in 3 of the 11 that didn't. It was off by 78 K (16%; +58 K) in 18 lowest reported temperatures of growth, against 47 K for guessing, and by 267 K (50%; +255 K) in 8 of decomposition, or 126 K (24%; +37 K) with graphite, against 86 K. Temperatures outside 50 to 650 °C count as those ends, and without graphite 9 of the 15 precursors didn't decompose below 650 °C. Most of the processes that grew the metal burn the ligands of Ru, Rh or Ir, and none confirms the model's growth from a chloride, or of a silicide or an aluminide. The model also missed our pass mark on published processes for Co, Cu, Ni, Pt, W and four nitrides, with no silicide or aluminide among them. They were listed beforehand, but the model was then changed after runs on closely related cycles, and a few weren't calculated. In rev-vdW-DF2 it grew the metal in 13 of 15 that did (7 if every adsorbate crowds every other, and 4 in RPBE), though two of those were only a Cu precursor's own decomposition. The count stayed at 13 until more of nitrogen's steps were added, which made it 14, but that came after these results had been seen, so the gain is no test. It grew the metal in just 2 of 12 more that had been set aside as poorer tests. It grew a conducting nitride in 2 of 10 that did, and only from 450 °C. Of 28 that gave an oxide, another nitride or nothing, it wrongly grew the conductor in 11 (4 with that crowding), and nothing in 14. With O₂ or O₃ as the only co-reactant, all 12 processes of Co, Cu, Ni and W really gave oxides, but it gave the metal in 7. It was off by a mean 122 K (23% of the absolute temperature; +89 K with its sign) in 11 lowest reported temperatures of growth, most of all on the nitrides, against 79 K for guessing their median. In 11 temperatures of decomposition, many only bounds and none on Cu or Ni, it was off by 264 K (51%; +264 K), or 135 K (26%; +84 K) with graphite, against 66 K. Those figures count as 650 °C the 2 that didn't grow below that, and the 7 that didn't decompose (1 with graphite)."], "members": [{"member": "NiAl(100)", "note": "Any metal from the precursor by itself grows at this compound face's rates, though it would soon cover the face, so such growth may be false. As the precursor lands, a ligand already lets go of much of its hold on the metal, so its binding includes that, and its first barriers aren't those of the whole molecule. Whether a search finds such a form is partly chance, and can make similar precursors' binding differ by over 2 eV. The precursor's carbon has no sink in the model's main runs, so any that stays shuts the face, and limits the growth by assumption. A lack of deposition by the precursor alone, or a window's upper end, is therefore no sign that it's stable. In the other limit, if its carbon can also become graphite with no barrier, which may be too easy, the precursor alone still stops up to 650 °C in rev-vdW-DF2. Other residues, or fragments that don't reach bare C, can still shut the face, so that is no sign of stability either. Near or below the simulated amounts of O*, DFT's layers rebuild the face or react, so their saturation is unsure, and a real face may go on reacting.", "rev-vdW-DF2": 0.0, "r²SCAN+rVV10": 0.0, "optB88-vdW": 0.0, "RPBE": 0.0}, {"member": "NiAl(110)", "note": "The precursor's carbon has no sink in the model's main runs, so any that stays shuts the face, and limits the growth by assumption. A lack of deposition by the precursor alone, or a window's upper end, is therefore no sign that it's stable. In the other limit, if its carbon can also become graphite with no barrier, which may be too easy, the precursor alone still stops up to 650 °C in rev-vdW-DF2. Other residues, or fragments that don't reach bare C, can still shut the face, so that is no sign of stability either. Near or below the simulated amounts of O*, DFT's layers rebuild the face or react, so their saturation is unsure, and a real face may go on reacting.", "rev-vdW-DF2": 0.0, "r²SCAN+rVV10": 0.0, "optB88-vdW": 0.0, "RPBE": 0.0}, {"member": "Ni₂Al₃(10-11)", "note": "Any metal from the precursor by itself grows at this compound face's rates, though it would soon cover the face, so such growth may be false. The precursor's carbon has no sink in the model's main runs, so any that stays shuts the face, and limits the growth by assumption. A lack of deposition by the precursor alone, or a window's upper end, is therefore no sign that it's stable. In the other limit, if its carbon can also become graphite with no barrier, which may be too easy, the precursor alone still stops up to 650 °C in rev-vdW-DF2. Other residues, or fragments that don't reach bare C, can still shut the face, so that is no sign of stability either. Near or below the simulated amounts of O*, DFT's layers rebuild the face or react, so their saturation is unsure, and a real face may go on reacting.", "rev-vdW-DF2": 0.0, "r²SCAN+rVV10": 0.0, "optB88-vdW": 0.0, "RPBE": 0.0}], "agreement": {"margin": 25.0, "all methods but RPBE": {"on_each_member's_sign": {"agree": 0, "disagree": 0, "too_close_to_tell": 3}, "on_each_pair's_order": {"agree": 0, "disagree": 0, "too_close_to_tell": 3}}, "all methods": {"on_each_member's_sign": {"agree": 0, "disagree": 0, "too_close_to_tell": 3}, "on_each_pair's_order": {"agree": 0, "disagree": 0, "too_close_to_tell": 3}}, "r²SCAN+rVV10 against rev-vdW-DF2": {"on_each_member's_sign": {"agree": 0, "disagree": 0, "too_close_to_tell": 3}, "on_each_pair's_order": {"agree": 0, "disagree": 0, "too_close_to_tell": 3}, "mean_difference": 0.0, "mean_absolute_difference_as_percent_of_the_mean_size": null, "mean_absolute_difference_in_changes_between_members_as_percent_of_their_mean_size": null}, "optB88-vdW against rev-vdW-DF2": {"on_each_member's_sign": {"agree": 0, "disagree": 0, "too_close_to_tell": 3}, "on_each_pair's_order": {"agree": 0, "disagree": 0, "too_close_to_tell": 3}, "mean_difference": 0.0, "mean_absolute_difference_as_percent_of_the_mean_size": null, "mean_absolute_difference_in_changes_between_members_as_percent_of_their_mean_size": null}, "RPBE against rev-vdW-DF2": {"on_each_member's_sign": {"agree": 0, "disagree": 0, "too_close_to_tell": 3}, "on_each_pair's_order": {"agree": 0, "disagree": 0, "too_close_to_tell": 3}, "mean_difference": 0.0, "mean_absolute_difference_as_percent_of_the_mean_size": null, "mean_absolute_difference_in_changes_between_members_as_percent_of_their_mean_size": null}}}]}